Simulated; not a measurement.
{"series": "Domain walls in ZnS, on its own relaxed lattice", "what_changes": "the wall", "about": "These values are gathered from the members' own records, and the series may have further members that aren't given here. A pair of members is compared in the methods that have both. The methods disagree on it if two put it in opposite orders, each by more than any stated margin, and it's otherwise too close to tell if one is within that margin. Signs are counted likewise. A percentage is null where the mean size is within the margin. Agreement between methods doesn't show that they're right.", "quantities": [{"quantity": "the wall's energy, in mJ/m²", "methods_and_checks": ["Plane-wave PAW DFT at 0 K in the DFT code. r²SCAN+rVV10, r²SCAN and PBEsol each have their own structures, and the LDA and HSE06 are single points on the first's, scaled to their own lattices. No directly measured wall energy was found to check these against."], "members": [{"member": "180° wall on (10-10), the zigzag inversion boundary IDB*", "r²SCAN+rVV10": 170.7, "r²SCAN": 154.7, "PBEsol": 155.4, "LDA": 178.7, "HSE06": 138.1}, {"member": "180° wall on (11-20), the armchair inversion boundary", "r²SCAN+rVV10": 200.7, "r²SCAN": 181.8, "PBEsol": 182.9, "LDA": 209.7, "HSE06": 162.1}, {"member": "180° wall on (21-30), an IDB* with a kink every 2½ cells, whose step moves those kinks", "r²SCAN+rVV10": 195.9, "r²SCAN": 177.5, "PBEsol": 178.4, "LDA": 204.7, "HSE06": 158.1}, {"member": "180° wall on (31-40), an IDB* with a kink every 3½ cells, whose step moves those kinks", "r²SCAN+rVV10": 191.1, "r²SCAN": 173.2, "PBEsol": 174.1, "LDA": 199.8, "HSE06": 154.4}], "agreement": {"margin": 2.0, "all methods": {"on_each_member's_sign": {"agree": 4, "disagree": 0}, "on_each_pair's_order": {"agree": 6, "disagree": 0}}, "r²SCAN against r²SCAN+rVV10": {"on_each_member's_sign": {"agree": 4, "disagree": 0}, "on_each_pair's_order": {"agree": 6, "disagree": 0}, "mean_difference": -17.8, "mean_absolute_difference_as_percent_of_the_mean_size": 9.4, "mean_absolute_difference_in_changes_between_members_as_percent_of_their_mean_size": 9.7}, "PBEsol against r²SCAN+rVV10": {"on_each_member's_sign": {"agree": 4, "disagree": 0}, "on_each_pair's_order": {"agree": 6, "disagree": 0}, "mean_difference": -16.9, "mean_absolute_difference_as_percent_of_the_mean_size": 8.9, "mean_absolute_difference_in_changes_between_members_as_percent_of_their_mean_size": 8.4}, "LDA against r²SCAN+rVV10": {"on_each_member's_sign": {"agree": 4, "disagree": 0}, "on_each_pair's_order": {"agree": 6, "disagree": 0}, "mean_difference": 8.62, "mean_absolute_difference_as_percent_of_the_mean_size": 4.5, "mean_absolute_difference_in_changes_between_members_as_percent_of_their_mean_size": 3.3}, "HSE06 against r²SCAN+rVV10": {"on_each_member's_sign": {"agree": 4, "disagree": 0}, "on_each_pair's_order": {"agree": 6, "disagree": 0}, "mean_difference": -36.4, "mean_absolute_difference_as_percent_of_the_mean_size": 19.2, "mean_absolute_difference_in_changes_between_members_as_percent_of_their_mean_size": 20.1}}}, {"quantity": "the barrier to one step of the whole wall, in mJ/m²", "methods_and_checks": ["Plane-wave PAW DFT at 0 K in the DFT code. r²SCAN+rVV10, r²SCAN and PBEsol each have their own structures, and the LDA and HSE06 are single points on the first's, scaled to their own lattices. These barriers are for a periodic cell, and none has been checked against a measurement. In AlN eight defects' effects on one changed by 100% of their mean size, on average, in a cell of twice the area."], "members": [{"member": "180° wall on (10-10), the zigzag inversion boundary IDB*", "r²SCAN+rVV10": 250.1, "r²SCAN": 244.1, "PBEsol": 255.2, "LDA": 277.2, "HSE06": 235.1}, {"member": "180° wall on (11-20), the armchair inversion boundary", "r²SCAN+rVV10": 134.1, "r²SCAN": 132.0, "PBEsol": 138.5, "LDA": 150.2, "HSE06": 128.2}, {"member": "180° wall on (21-30), an IDB* with a kink every 2½ cells, whose step moves those kinks", "r²SCAN+rVV10": 88.1, "r²SCAN": 86.7, "PBEsol": 91.0, "LDA": 98.6, "HSE06": 84.0}, {"member": "180° wall on (31-40), an IDB* with a kink every 3½ cells, whose step moves those kinks", "r²SCAN+rVV10": 64.6, "r²SCAN": 63.5, "PBEsol": 66.7, "LDA": 72.2, "HSE06": 61.5}], "agreement": {"margin": 2.0, "all methods": {"on_each_member's_sign": {"agree": 4, "disagree": 0}, "on_each_pair's_order": {"agree": 6, "disagree": 0}}, "r²SCAN against r²SCAN+rVV10": {"on_each_member's_sign": {"agree": 4, "disagree": 0}, "on_each_pair's_order": {"agree": 6, "disagree": 0}, "mean_difference": -2.65, "mean_absolute_difference_as_percent_of_the_mean_size": 2.0, "mean_absolute_difference_in_changes_between_members_as_percent_of_their_mean_size": 2.6}, "PBEsol against r²SCAN+rVV10": {"on_each_member's_sign": {"agree": 4, "disagree": 0}, "on_each_pair's_order": {"agree": 6, "disagree": 0}, "mean_difference": 3.63, "mean_absolute_difference_as_percent_of_the_mean_size": 2.7, "mean_absolute_difference_in_changes_between_members_as_percent_of_their_mean_size": 1.7}, "LDA against r²SCAN+rVV10": {"on_each_member's_sign": {"agree": 4, "disagree": 0}, "on_each_pair's_order": {"agree": 6, "disagree": 0}, "mean_difference": 15.3, "mean_absolute_difference_as_percent_of_the_mean_size": 11.4, "mean_absolute_difference_in_changes_between_members_as_percent_of_their_mean_size": 10.6}, "HSE06 against r²SCAN+rVV10": {"on_each_member's_sign": {"agree": 4, "disagree": 0}, "on_each_pair's_order": {"agree": 6, "disagree": 0}, "mean_difference": -7.02, "mean_absolute_difference_as_percent_of_the_mean_size": 5.2, "mean_absolute_difference_in_changes_between_members_as_percent_of_their_mean_size": 6.2}}}]}